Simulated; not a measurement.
{"formula": "Rb2Ra2O3", "space_group": "C2/m", "property": "band gap", "method": {"name": "HSE06, without phonons or spin–orbit coupling, but for the values that name the coupling", "program": "dft", "known_error": "In our tests on 150 semiconductors to which it gave 1 to 4 eV, HSE06 missed the measured gap by 0.3 eV on average, and was up to about 1 eV too narrow in ionic ones."}, "notes": ["The change that spin–orbit coupling makes to the gap is from HSE06 made self-consistent with it.", "In our tests on 16 gaps under 4 eV, HSE06 with the coupling was 0.2 eV narrower than measured on average, and it can be 1 eV narrower in an ionic crystal.", "Coordinates of k are in the reciprocal axes of the conventional cell.", "The remaining notes are on the crystal's structure and ground state.", "Nearly all the compounds of Ra from which the hull is built are copies of like elements' compounds, so a missing competing phase is likelier than usual."], "structure": {"cell": {"a": 13.495, "b": 4.025, "c": 6.976, "beta": 102.81}, "sites": [["Rb", "4i", 0.1483, 0, 0.3657], ["Ra", "4i", 0.3758, 0, 0.1053], ["O", "2a", 0, 0, 0], ["O", "4i", 0.2432, 0, 0.7813]], "relaxed_in": "r²SCAN+rVV10", "starting_structure": "a guess, made by putting other elements into another crystal's structure, with its cell estimated from like compounds, by learned potentials and a fit to DFT's volumes"}, "values": {"band_gap_eV": 1.67, "gap_type": "indirect", "valence_top_at": "zone-boundary point k = (0.5, 0.5, −0.5)", "conduction_bottom_at": "Γ", "least_direct_gap_eV": 2.28, "least_direct_gap_at": "Γ", "band_gap_with_spin_orbit_eV": 1.55, "least_direct_gap_with_spin_orbit_eV": 2.2}, "ground_state": {"method": "r²SCAN+rVV10", "program": "dft", "energy_above_hull_meV_per_atom": 34, "band_gap_eV": 0.79, "band_gap_with_spin_orbit_eV": 0.7, "magnetic_order": "none"}, "run_times": {"this_property": ["HSE06 single point with band energies, 2 runs (7 atoms): 7 s (25 k-points, bands at 1 k-point) and 40 s (80 k-points, bands at 3 k-points) on 16 vCPUs.", "HSE06+SOC single point with band energies (7 atoms, 25 k-points, bands at 1 k-point): 3.1 min on 32 vCPUs (Intel Xeon).", "Together these used 1.8 vCPU-hours."]}}